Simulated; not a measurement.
{"series": "Pairs of F on a site of O with a defect on a site of O in monoclinic ZrO2, at the charge -1", "what_changes": "the partner", "about": "These values are gathered from the members' own records, and the series may have further members that aren't given here. A pair of members is compared in the methods that have both. The methods disagree on it if two put it in opposite orders, each by more than any stated margin, and it's otherwise too close to tell if one is within that margin. Signs are counted likewise. A percentage is null where the mean size is within the margin. Agreement between methods doesn't show that they're right.", "quantities": [{"quantity": "the relaxation volume with the Fermi level tied to the valence band's edge, in Å³", "methods_and_checks": ["Plane-wave PAW DFT, from supercells' stresses, with each method on its own lattice. Against measurements, and as a share of their mean size, HSE06 missed the volumes of 12 dopants in Si, Ge, GaAs and diamond by 20% on average, the pressure shifts of 16 levels in Si, Ge, GaAs and InP by 19%, and the traceless dipoles of 6 defects in Si and diamond by 26%, with every clear sign right. Most of those levels' shifts are largely the band's own. No other host was checked, and so no oxide or nitride."], "members": [{"member": "C on a site of O", "HSE06": 6.4, "DD-r²SCAN": 9.0, "r²SCAN": 8.9}, {"member": "N on a site of O", "HSE06": 3.6, "DD-r²SCAN": 6.0, "HSEsol": 6.3}, {"member": "a vacancy of O", "HSE06": 1.2, "DD-r²SCAN": 2.2, "r²SCAN": 2.0}], "agreement": {"margin": 0.7, "all methods": {"on_each_member's_sign": {"agree": 3, "disagree": 0}, "on_each_pair's_order": {"agree": 3, "disagree": 0}}, "DD-r²SCAN against HSE06": {"on_each_member's_sign": {"agree": 3, "disagree": 0}, "on_each_pair's_order": {"agree": 3, "disagree": 0}, "mean_difference": 2.0, "mean_absolute_difference_as_percent_of_the_mean_size": 53.6, "mean_absolute_difference_in_changes_between_members_as_percent_of_their_mean_size": 30.8}, "r²SCAN against HSE06": {"on_each_member's_sign": {"agree": 2, "disagree": 0}, "on_each_pair's_order": {"agree": 1, "disagree": 0}, "mean_difference": 1.65, "mean_absolute_difference_as_percent_of_the_mean_size": 43.4, "mean_absolute_difference_in_changes_between_members_as_percent_of_their_mean_size": 32.7}}}]}